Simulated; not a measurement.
{"series": "Adsorption of compounds of Mo on a free monolayer of h-BN", "what_changes": "the ligands", "about": "These values are gathered from the members' own records, and the series may have further members that aren't given here. A pair of members is compared in the methods that have both. The methods disagree on it if two put it in opposite orders, each by more than any stated margin, and it's otherwise too close to tell if one is within that margin. Signs are counted likewise. A percentage is null where the mean size is within the margin. Agreement between methods doesn't show that they're right.", "quantities": [{"quantity": "adsorption energy, in eV", "methods_and_checks": ["Plane-wave PAW DFT, with one adsorbate in a periodic slab's cell. A learned potential proposed the poses, r²SCAN+rVV10 relaxed the best, and the other functionals took its lowest structure, which they relaxed again on metals and left as it was elsewhere, so another form may be lower in them. Each value is for the lowest structure found in which the adsorbate stays whole, counted from the clean slab and the free adsorbate, and is negative for binding. A member that reacted in every start, or in effect in its lowest structure, is missing. Reactions weren't searched for and no barrier was calculated, so a member with no remark on a lower product may be only metastable too. Members can also differ in their cell, as each one's coverage shows, and unlike surfaces in their slab's thickness and in how fully they're ended."], "members": [{"member": "MoCl5", "note": "0.7 per nm²; no bond to the surface; its class is unchecked against measurements", "r²SCAN+rVV10": -0.5, "rev-vdW-DF2": -0.46, "RPBE-D3": -0.47, "HSE06-D3": -0.62, "ωB97M-V": -0.62}, {"member": "MoF6", "note": "0.7 per nm²; no bond to the surface; its class is unchecked against measurements", "r²SCAN+rVV10": -0.31, "rev-vdW-DF2": -0.25, "RPBE-D3": -0.27, "HSE06-D3": -0.29, "ωB97M-V": -0.27}, {"member": "Mo(CO)6", "note": "0.7 per nm²; no bond to the surface; its class is unchecked against measurements", "r²SCAN+rVV10": -0.38, "rev-vdW-DF2": -0.33, "RPBE-D3": -0.35, "HSE06-D3": -0.43, "ωB97M-V": -0.43}], "agreement": {"margin": 0.05, "all methods": {"on_each_member's_sign": {"agree": 3, "disagree": 0}, "on_each_pair's_order": {"agree": 3, "disagree": 0}}, "rev-vdW-DF2 against r²SCAN+rVV10": {"on_each_member's_sign": {"agree": 3, "disagree": 0}, "on_each_pair's_order": {"agree": 3, "disagree": 0}, "mean_difference": 0.05, "mean_absolute_difference_as_percent_of_the_mean_size": 12.6, "mean_absolute_difference_in_changes_between_members_as_percent_of_their_mean_size": 10.5}, "RPBE-D3 against r²SCAN+rVV10": {"on_each_member's_sign": {"agree": 3, "disagree": 0}, "on_each_pair's_order": {"agree": 3, "disagree": 0}, "mean_difference": 0.0333, "mean_absolute_difference_as_percent_of_the_mean_size": 8.4, "mean_absolute_difference_in_changes_between_members_as_percent_of_their_mean_size": 5.3}, "HSE06-D3 against r²SCAN+rVV10": {"on_each_member's_sign": {"agree": 3, "disagree": 0}, "on_each_pair's_order": {"agree": 3, "disagree": 0}, "mean_difference": -0.05, "mean_absolute_difference_as_percent_of_the_mean_size": 16.0, "mean_absolute_difference_in_changes_between_members_as_percent_of_their_mean_size": 73.7}, "ωB97M-V against r²SCAN+rVV10": {"on_each_member's_sign": {"agree": 3, "disagree": 0}, "on_each_pair's_order": {"agree": 3, "disagree": 0}, "mean_difference": -0.0433, "mean_absolute_difference_as_percent_of_the_mean_size": 17.6, "mean_absolute_difference_in_changes_between_members_as_percent_of_their_mean_size": 84.2}}}]}